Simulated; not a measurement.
{"formula": "Hf3Ru4Ga", "space_group": "R-3m", "property": "orbital make-up of the electronic states", "method": {"name": "r²SCAN, with Löwdin's projections of the states", "program": "our DFT code", "known_error": "In our tests on 61 crystals, our DFT code and VASP agreed within 0.05 eV on a centre and 1 point on a share nine times in ten, but another choice of orbitals often changes a share by 10 to 60% of itself, and typically moves a centre by 0.1 eV, or by 0.3 for an early metal's d and 0.7 for a metal's p."}, "notes": ["Our DFT code projects the states on free atoms' orbitals, made orthogonal by Löwdin's method, and our own script averages over energy, so counts and shares are approximate.", "A shell's centre is the mean energy of the middle 80% of its filled states, over all its element's atoms, and its marks are the means around their 10% and 90% points. Its count includes its share of the bonds, so a formally empty shell has one too.", "Energies are from the Fermi level, and states are counted down to −12 eV, or −17 for Hf 5d, Ga 4s and Ga 4p. A shell may have gaps between its marks, so its centre is a mean and needn't be a level. Weight in a distant band can pull a mark far out, and the centre too.", "Densities of states are of both spins, and are converged to about 5%, except beside narrow peaks and in dips. Those at the Fermi level are averaged over about 0.1 eV, so beside a steep edge they take in its tail.", "The rest of the states lies in shells that aren't named, such as most elements' outer s, or in no orbital, as between the atoms. Most metals' empty p shells aren't projected on, so their neighbours' counts and shares take in part of that weight.", "These states are calculated without spin–orbit coupling, which would split Hf 5d."], "values": {"filled_shells": {"Hf 5d": {"electrons_per_atom": 2.8, "centre_eV": -2.64, "lower_mark_eV": -4.5, "upper_mark_eV": -0.8}, "Ru 4d": {"electrons_per_atom": 7.4, "centre_eV": -2.24, "lower_mark_eV": -4.0, "upper_mark_eV": -0.8}, "Ga 4s": {"electrons_per_atom": 1.1, "centre_eV": -7.04, "lower_mark_eV": -8.3, "upper_mark_eV": -2.1}, "Ga 4p": {"electrons_per_atom": 2.2, "centre_eV": -3.34, "lower_mark_eV": -5.2, "upper_mark_eV": -0.8}}, "states_at_the_fermi_level_per_eV_per_atom": 0.43, "mean_states_per_eV_per_atom_in_ranges_from_the_fermi_level": {"−1.5 to 0 eV": 1.03, "−0.3 to 0 eV": 0.56, "0 to 0.3 eV": 0.3, "0 to 1.5 eV": 0.2}, "shares_at_the_fermi_level_percent": {"Ru 4d": 40, "Hf 5d": 29, "Ga 4p": 9, "Ga 4s": 2, "the rest": 19}, "states_at_the_fermi_level_per_eV_per_atom_of_its_element": {"Hf 5d": 0.34, "Ru 4d": 0.35, "Ga 4s": 0.082, "Ga 4p": 0.31}}, "structure": {"cell": {"a": 4.499, "c": 21.899}, "sites": [["Hf", "3a", 0, 0, 0], ["Hf", "6c", 0, 0, 0.2449], ["Ru", "6c", 0, 0, 0.1237], ["Ru", "6c", 0, 0, 0.3757], ["Ga", "3b", 0, 0, 0.5]], "relaxed_in": "r²SCAN", "starting_structure": "a guess, made by putting other elements into another crystal's structure, and relaxing or resizing it with learned potentials"}, "ground_state": {"method": "r²SCAN", "program": "our DFT code", "energy_above_hull_meV_per_atom": 0, "magnetic_order": "none"}, "notes_on_the_results": {"notes": ["Within 1.5 eV of the Fermi level the density of states, per eV and atom and averaged over about 0.1 eV, is highest (1.73) at −1.25 eV. Within 1.5 eV of the Fermi level it is lowest (0.007) at +0.80 eV."]}, "run_times": {"this_property": ["Our DFT code, r²SCAN single point with density of states (8 atoms, 9×9×9 k-mesh, 17×17×17 k-mesh for the density of states): 32 s on 16 vCPUs (AMD EPYC)."]}}